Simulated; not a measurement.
{"reaction": "Co(acac)2 + SiH4 → Co(SiH3)(acac) + Hacac", "what": "Silylation in the gas: the SiH3 of SiH4 takes the place of acac on Co, and that leaves with its H.", "abbreviations": {"Hacac": "acetylacetone (enol), C5H8O2", "acac": "acetylacetonate, C5H7O2"}, "about": "One reaction of two uncharged molecules in the gas. The first is a precursor for atomic layer or chemical vapour deposition, a fragment of one or the product of its earlier exchanges, and the other a co-reactant, etchant, by-product or radical that it may meet. Such reactions run where doses overlap, and are only analogues of those on a surface. The reaction was listed by rule, so the same pair may react faster in another way, and its molecules may never have been made. Each is taken as a monomer, though some, such as BH3 and many of Al's, dimerise. Formulas show which atoms are joined, and no multiple bonds.", "method": {"program": "PySCF 2.15.1, in Gaussian basis sets with density fitting. Elements beyond Kr have scalar-relativistic core potentials, and lighter ones no relativity.", "search": "The learned potential OrbMol-v2 searched each molecule's shapes, conformers and spins. It sought the path from random guesses with the bonds half made, and by drawing the free molecules together, and followed each saddle down on both sides. Isomers of one complex are taken to interconvert freely.", "structures": "The lowest few forms of each molecule and the lowest path's saddles were relaxed in ωB97X-D3(BJ), in def2-TZVP with def2-SVP on C and H. So were that path's intermediates, and the reactants' complex and the deepest one where the potential binds them by over 34 kJ/mol, in one whole spin. That functional also gave the harmonic vibrations (by finite differences), the dipoles, the Mayer bond orders and the Hirshfeld charges, whose free atoms are spherical, spin-restricted Hartree–Fock ones.", "energies": "Single points on those structures in def2-TZVPD, with no counterpoise correction. ωB97M-V is the main method, and each molecule has the spin that is lowest in it. Open shells are unrestricted, and so is a singlet saddle, pair's complex or molecule with a partly filled d shell, where ωB97X-D3(BJ) finds that lower. Those states were tested for stability only in that functional, from which the others start. The d⁰ molecules of Cr, Ru and Os were tested too, unless a doubt says otherwise, but are taken as open shells only where all four functionals prefer that by 8 kJ/mol or more, since exact exchange favours it. Other singlet molecules are restricted and untested. r²SCAN has no exact exchange, and usually puts barriers too low. Spin–orbit coupling is left out, but for the levels of free O, OH and halogen atoms, which are from separate first-order PBE0 runs in our DFT code.", "thermal_terms": "Ideal gases at 1 bar, of rigid rotors with unscaled harmonic vibrations, each in one conformer. The entropy of modes under about 100 cm⁻¹ is damped by Grimme's formula. All the methods share these terms.", "rates": "Transition-state theory from the free reactants over each saddle, with Eckart's tunnelling. That is in series with their meeting, as hard spheres 5 Å across, and with the products' parting, by detailed balance with such a meeting (or for a single product, with its falling apart at kT/h). They're forward rates, in the limit of high pressure, with any complex in a steady state. An error of 10 kJ/mol changes one eightfold at 300 °C. The shared entropies' error can be tenfold too, and isn't in the spread."}, "known_errors": ["Against measurements on small molecules, ωB97M-V missed three of our five marks. Its reaction enthalpies are off by 7 kJ/mol on average (8%) in 27 cases with no transition metal, which passed, and by 20 (24%) in 14 with one, which missed. Its 16 rates of abstraction are off threefold on average, which passed. Its 12 other rates are off twentyfold, and their changes between like cases by 106%, which missed. The worst are its only two of transition metals: Ti(NMe2)4 with NH3 is ten million times too slow, for no known reason, and Fe(CO)4 with H2, which changes spin, 20,000 times too fast. Its 20 activation energies are off by 7 kJ/mol (42%), which missed. In that order CCSD(T), which lacks that Ti case, is off by 6%, 16%, elevenfold, eightfold and 21%. Four more cases have no calculated rate. Nearly all the rates are of silanes and germanes, and none is of Mo, W, Ru, Rh or Ir, nor of an exchange between centres, a silylation, an addition to an oxo or a transfer of O.", "In 47 random cases with a rate, most of them small, a separate search from other random starts gave one over ten times higher in 1 (2%), by 300,000 times, and over ten times lower in 2.", "DFT refines only the potential's lowest saddle for a stage, unless that fails. "], "molecules": {"Co(acac)2": {"spin": "quartet", "reacting_bonds": ["Co–O 1.95 Å, order 0.48; summed over that group's 2 donor atoms, 0.97"], "charges_e": ["Co +0.43"], "dipole_D": 0.01, "symmetry_number": 4}, "SiH4": {"spin": "singlet", "reacting_bonds": ["H–Si 1.48 Å, order 0.96"], "dipole_D": 0.0, "symmetry_number": 12}, "Co(SiH3)(acac)": {"spin": "quartet", "reacting_bonds": ["Co–Si 2.39 Å, order 0.97"], "charges_e": ["Co +0.36"], "dipole_D": 5.49, "symmetry_number": 1}, "Hacac": {"spin": "singlet", "reacting_bonds": ["H–O 1.01 Å, order 0.86"], "dipole_D": 3.23, "symmetry_number": 1}}, "reaction_enthalpy_at_298_K_kJ_mol": {"ωB97M-V": 175.6, "PW6B95-D3(BJ)": 173.1, "PBE0-D3(BJ)": 160.1, "r²SCAN-D4": 167.4, "range": "15.5 kJ/mol, 9% of their mean size", "signs": "agree"}, "of_which_zero_point_kJ_mol": 7.8, "reaction_entropy_at_298_K_J_mol_K": 64.5, "ωB97M-V_reaction_free_energy_at_1_bar_kJ_mol": {"100 °C": 151.4, "200 °C": 144.7, "300 °C": 138.1, "400 °C": 131.4}, "paths": [{"whole_spin": "quartet", "tries": 144, "path": "The lowest found. A lower one may exist.", "stages": [{"saddle_between": "the reactants' complex and the products' complex, by descents on the potential, whose saddle is like this one", "imaginary_mode_cm-1": "1214i", "enthalpy_over_the_free_reactants_at_298_K_kJ_mol": {"ωB97M-V": 160.9, "PW6B95-D3(BJ)": 157.0, "PBE0-D3(BJ)": 138.2, "r²SCAN-D4": 128.7, "range": "32.2 kJ/mol, 22% of their mean size", "signs": "agree"}, "of_which_zero_point_kJ_mol": -4.0, "entropy_at_298_K_J_mol_K": -118.7, "parting": ["Co–O 1.97 Å, order 0.44; summed over that group's 2 donor atoms, 0.55", "H–Si 1.89 Å, order 0.37"], "forming": ["Co–Si 2.51 Å, order 0.60", "H–O 1.21 Å, order 0.40"], "other_bonds_between_the_two": ["Co–H 1.85 Å, order 0.19"], "charge_on_the_first_reactants_atoms_e": 0.06, "spin_on_them": 2.91, "structure_Å": "Co 0.00 0.00 0.00; C -2.52 2.60 2.18; H -1.73 3.16 2.70; H -3.32 3.29 1.88; H -2.93 1.87 2.89; C -1.91 1.87 1.01; O -0.99 1.04 1.32; C -2.38 2.13 -0.29; H -3.18 2.86 -0.39; C -1.92 1.52 -1.47; C -2.54 1.89 -2.79; H -1.75 2.28 -3.45; H -3.34 2.64 -2.69; H -2.94 0.99 -3.27; O -0.99 0.64 -1.54; C 2.95 -2.74 -2.61; H 3.83 -2.08 -2.68; H 2.42 -2.67 -3.57; H 3.27 -3.77 -2.44; C 2.04 -2.22 -1.52; O 1.63 -1.01 -1.71; C 1.71 -3.05 -0.45; H 2.21 -4.02 -0.42; C 0.64 -2.88 0.48; C 0.32 -4.02 1.41; H 0.26 -3.64 2.44; H 1.05 -4.84 1.35; H -0.68 -4.41 1.15; O -0.12 -1.88 0.58; Si 2.26 0.92 0.59; H 2.22 0.61 2.05; H 3.66 0.65 0.14; H 2.04 2.39 0.43; H 1.67 -0.30 -0.73"}], "lowest_complexes_found": [{"what": "the products' complex", "enthalpy_over_the_free_reactants_at_298_K_kJ_mol": {"ωB97M-V": 91.9, "PW6B95-D3(BJ)": 93.4, "PBE0-D3(BJ)": 79.5, "r²SCAN-D4": 81.1, "range": "13.9 kJ/mol, 16% of their mean size", "signs": "agree"}, "entropy_at_298_K_J_mol_K": -112.0, "parting": ["Co–O 2.09 Å, order 0.26", "H–Si 4.96 Å, order 0.00"], "forming": ["Co–Si 2.40 Å, order 0.91", "H–O 1.00 Å, order 0.90"], "charge_on_the_first_reactants_atoms_e": 0.12, "spin_on_them": 2.9}]}], "rates": {"°C": [100, 200, 300, 400], "log10_rate_constant_cm3_per_molecule_and_s": {"ωB97M-V": [-35.2, -30.3, -27.1, -24.9], "PW6B95-D3(BJ)": [-34.7, -29.9, -26.8, -24.6], "PBE0-D3(BJ)": [-32.0, -27.8, -25.1, -23.1], "r²SCAN-D4": [-30.8, -26.8, -24.2, -22.4], "range": [4.4, 3.5, 2.9, 2.5]}, "ωB97M-V_log10_chance_per_collision": [-25.8, -21.0, -17.8, -15.6], "ωB97M-V_limited_at_300_°C_by": "a saddle", "ωB97M-V_tunnelling_factor_at_the_highest_saddle": [1.0, 1.0, 1.0, 1.0]}, "run_times": ["search over shapes, conformers and spins, with the learned potential OrbMol-v2 (29 atoms): 114 s on 16 vCPUs (Intel Xeon).", "ωB97X-D3(BJ) relaxations and vibrations, and single points in four functionals, in PySCF (29 atoms): 11,269 s on 16 vCPUs (Intel Xeon).", "search over shapes, conformers and spins, with the learned potential OrbMol-v2, 3 runs (5 to 19 atoms): 13 to 67 s each on 4 vCPUs (AMD EPYC, Intel Xeon).", "ωB97X-D3(BJ) relaxations and vibrations, and single points in four functionals, in PySCF (5 atoms): 24 s on 4 vCPUs (AMD EPYC).", "ωB97X-D3(BJ) relaxations and vibrations, and single points in four functionals, in PySCF, 2 runs (15 to 19 atoms): 399 to 8,789 s each on 8 vCPUs (AMD EPYC).", "search for a reaction's path, with the learned potential OrbMol-v2, 2 runs (34 atoms): 782 to 1,374 s each on 16 vCPUs (AMD EPYC, Intel Xeon).", "ωB97X-D3(BJ) saddle search and vibrations, and single points in four functionals, in PySCF (34 atoms): 8,399 s on 32 vCPUs (AMD EPYC).", "ωB97X-D3(BJ) relaxation of a complex, its vibrations, and single points in four functionals, in PySCF (34 atoms): 9,777 s on 32 vCPUs (AMD EPYC)."]}